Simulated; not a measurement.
{"formula": "Bi7Ti4TaO21", "space_group": "C2", "property": "band gap", "method": {"name": "HSE06, without phonons or spin–orbit coupling, but for the values that name the coupling", "program": "dft", "known_error": "In our tests on 25 oxides of early transition metals to which it gave 2 to 4 eV, HSE06 missed the measured gap, mostly an edge of absorption, by 0.4 eV on average, and was usually too wide."}, "notes": ["The change that spin–orbit coupling makes to the gap is from HSE06 made self-consistent with it.", "HSE06's band edges weren't searched for again with the coupling, so its gap with that may really be narrower.", "Coordinates of k are in the reciprocal axes of the conventional cell."], "caution": "The crystal's structure or ground state is in some doubt; see the notes after the results.", "structure": {"cell": {"a": 58.664, "b": 5.464, "c": 5.41, "beta": 95.18}, "sites": [["Bi", "4c", 0.0375, 0, 0.037], ["Bi", "4c", 0.0375, 0.4999, 0.5365], ["Bi", "4c", 0.1199, 0.018, 0.1403], ["Bi", "4c", 0.1197, 0.5211, 0.5939], ["Bi", "4c", 0.1636, 0.021, 0.6825], ["Bi", "4c", 0.1635, 0.5167, 0.1361], ["Bi", "4c", 0.2498, 0.0033, 0.7419], ["Ti", "2a", 0, 0.4553, 0], ["Ti", "2b", 0, 0.9553, 0.5], ["Ti", "4c", 0.0725, 0.4498, 0.0695], ["Ti", "4c", 0.0724, 0.9497, 0.5726], ["Ti", "4c", 0.2119, 0.4516, 0.7147], ["Ta", "4c", 0.2125, 0.948, 0.2142], ["O", "4c", 0.0053, 0.1699, 0.2504], ["O", "4c", 0.0053, 0.67, 0.2599], ["O", "4c", 0.0331, 0.4053, 0.9616], ["O", "4c", 0.0331, 0.9054, 0.6032], ["O", "4c", 0.0624, 0.2025, 0.3346], ["O", "4c", 0.0624, 0.7024, 0.2877], ["O", "4c", 0.0699, 0.1388, 0.8632], ["O", "4c", 0.0699, 0.6388, 0.7737], ["O", "4c", 0.1021, 0.4432, 0.1576], ["O", "4c", 0.1021, 0.9409, 0.5425], ["O", "4c", 0.1417, 0.2429, 0.8997], ["O", "4c", 0.1417, 0.2438, 0.3997], ["O", "4c", 0.1417, 0.7427, 0.8776], ["O", "4c", 0.1416, 0.744, 0.3779], ["O", "4c", 0.1812, 0.9424, 0.1192], ["O", "4c", 0.1821, 0.4369, 0.7471], ["O", "4c", 0.2133, 0.1368, 0.5151], ["O", "4c", 0.2131, 0.6344, 0.4169], ["O", "4c", 0.2217, 0.2109, 1.0027], ["O", "4c", 0.2214, 0.7101, 0.9425], ["O", "4c", 0.2495, 0.9089, 0.3241]], "relaxed_in": "r²SCAN", "starting_structure": "a guess, made by putting other elements into another crystal's structure, and relaxing or resizing it with learned potentials"}, "values": {"band_gap_eV": 3.88, "gap_type": "indirect", "valence_top_at": "zone-boundary point k = (0.5, 0.5, −0.5)", "conduction_bottom_at": "zone-boundary point k = (1, 0, 0)", "least_direct_gap_eV": 4.05, "least_direct_gap_at": "zone-boundary point k = (1, 0, 0)", "band_gap_with_spin_orbit_eV": 3.41, "least_direct_gap_with_spin_orbit_eV": 3.59}, "ground_state": {"method": "r²SCAN", "program": "dft", "energy_above_hull_meV_per_atom": 0, "band_gap_eV": 2.9, "band_gap_with_spin_orbit_eV": 2.69, "magnetic_order": "none"}, "notes_on_the_results": {"notes": ["The remaining notes are on the crystal's structure and ground state.", "The ground state's band edges weren't searched for again with spin–orbit coupling, so its gap with that may be too wide."]}, "run_times": {"this_property": ["HSE06 single point with band energies, 2 runs (66 atoms, 9 k-points): 2.5 min (bands at 2 k-points) and 4.1 min (bands at 9 k-points) on 32 vCPUs (Intel Xeon).", "HSE06+SOC single point with band energies (66 atoms, 9 k-points, bands at 2 k-points): 19 min on 32 vCPUs (Intel Xeon).", "Together these used 13 vCPU-hours."]}}